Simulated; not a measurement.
{"series": "Ordered monolayers: R = 1H,1H,2H,2H-perfluorodecyl; bare α-Al₂O₃(0001); 2.04 molecules per nm²", "what_changes": "the head", "about": "These values are gathered from the members' own records, and the series may have further members that aren't given here. A pair of members is compared in the methods that have both. The methods disagree on it if two put it in opposite orders, each by more than any stated margin, and it's otherwise too close to tell if one is within that margin. Signs are counted likewise. A percentage is null where the mean size is within the margin. Agreement between methods doesn't show that they're right.", "quantities": [{"quantity": "the energy of the equation, per molecule, in eV", "members": [{"member": "R–COOH → RCOO* + H*", "rev-vdW-DF2": -3.13, "r²SCAN+rVV10": -3.42, "optB88-vdW": -3.71, "BEEF-vdW": -3.03}, {"member": "R–NH₂ → RNH₂*", "rev-vdW-DF2": -2.58, "r²SCAN+rVV10": -2.87, "optB88-vdW": -3.08, "BEEF-vdW": -2.47}, {"member": "R–OH → RO* + H*", "rev-vdW-DF2": -2.89, "r²SCAN+rVV10": -3.16, "optB88-vdW": -3.37, "BEEF-vdW": -2.78}, {"member": "R–PO(OH)₂ → RPO₃H* + H*", "note": "Protons moved as it relaxed. In each cell the molecules have given 4 to the face, where by the equation they give 2. The values are of the relaxed structure. One of the face's Al has moved by 0.9 Å under the layer, and the values include that change of the face.", "rev-vdW-DF2": -4.73, "r²SCAN+rVV10": -4.99, "optB88-vdW": -5.31, "BEEF-vdW": -4.66}, {"member": "R–SH → RS* + H*", "rev-vdW-DF2": -2.57, "r²SCAN+rVV10": -2.88, "optB88-vdW": -3.06, "BEEF-vdW": -2.4}, {"member": "R–SO₃H → RSO₃* + H*", "rev-vdW-DF2": -3.6, "r²SCAN+rVV10": -3.96, "optB88-vdW": -4.19, "BEEF-vdW": -3.46}], "agreement": {"margin": 0.1, "r²SCAN+rVV10 against rev-vdW-DF2": {"on_each_member's_sign": {"agree": 6, "disagree": 0}, "on_each_pair's_order": {"agree": 14, "disagree": 0, "too_close_to_tell": 1}, "mean_difference": -0.297, "mean_absolute_difference_as_percent_of_the_mean_size": 9.1, "mean_absolute_difference_in_changes_between_members_as_percent_of_their_mean_size": 4.4}, "optB88-vdW against rev-vdW-DF2": {"on_each_member's_sign": {"agree": 6, "disagree": 0}, "on_each_pair's_order": {"agree": 14, "disagree": 0, "too_close_to_tell": 1}, "mean_difference": -0.537, "mean_absolute_difference_as_percent_of_the_mean_size": 16.5, "mean_absolute_difference_in_changes_between_members_as_percent_of_their_mean_size": 6.4}, "BEEF-vdW against rev-vdW-DF2": {"on_each_member's_sign": {"agree": 6, "disagree": 0}, "on_each_pair's_order": {"agree": 14, "disagree": 0, "too_close_to_tell": 1}, "mean_difference": 0.117, "mean_absolute_difference_as_percent_of_the_mean_size": 3.6, "mean_absolute_difference_in_changes_between_members_as_percent_of_their_mean_size": 4.4}}}, {"quantity": "the change of work function, in eV"}]}